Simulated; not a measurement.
{"formula": "Y3O2F5", "space_group": "Pnma", "property": "dielectric response", "method": {"name": "r²SCAN perturbation theory, at 0 K", "program": "dft", "known_error": "In our tests against measurements, in r²SCAN, electronic permittivities of main-group and closed-shell compounds were typically 4% too high (65 crystals), and static ones under 20 were 4% off (85, mostly measured at room temperature)."}, "notes": ["The indices and the reflectance, at normal incidence, hold well below the gap and above the vibrations, and the polarisability is by Clausius and Mossotti's relation. A single permittivity is a mean over directions, and the single index and the reflectance follow from the mean electronic permittivity. The principal indices are listed lowest first, and the birefringence is their spread.", "Tensors have x along a and y in the plane of a and b, and a Born tensor is that of the atom at its site's listed position, with a row for each direction of the field. An element's sites are numbered in the structure's order.", "The listed frequencies are harmonic, at Γ and transverse, with each degenerate set given once. Stability away from Γ wasn't calculated.", "The remaining notes are on the crystal's structure and ground state.", "The gap of a halide in r²SCAN is typically 25 to 35% too narrow, by our tests."], "structure": {"cell": {"a": 5.633, "b": 17.103, "c": 5.382}, "sites": [["Y", "4c", 0.2382, 0.25, 0.041], ["Y", "8d", 0.1759, 0.0973, 0.4626], ["O", "8d", 0.0365, 0.6682, 0.7962], ["F", "4c", 0.1156, 0.25, 0.6363], ["F", "8d", 0.112, 0.5132, 0.7168], ["F", "8d", 0.1638, 0.6264, 0.3278]], "relaxed_in": "r²SCAN", "starting_structure": "a guess, made by putting other elements into another crystal's structure, and relaxing or resizing it with learned potentials"}, "values": {"static_permittivity": 12.6, "electronic_permittivity": 2.91, "ionic_permittivity": 9.72, "refractive_index": 1.71, "principal_refractive_indices": [1.689, 1.692, 1.74], "birefringence": 0.051, "reflectance_below_the_gap": 0.068, "electronic_polarisability_Å3_per_formula_unit": 12.1, "static_permittivity_tensor": [[10.2, 0, 0], [0, 18.6, 0], [0, 0, 9.05]], "electronic_permittivity_tensor": [[3.03, 0, 0], [0, 2.86, 0], [0, 0, 2.85]], "born_charges_e": [{"site": "Y1", "mean": 3.53, "tensor": [[3.79, 0, -0.05], [0, 3.34, 0], [-0.27, 0, 3.48]]}, {"site": "Y2", "mean": 3.71, "tensor": [[3.8, 0.06, 0], [0.1, 3.64, -0.33], [-0.23, -0.24, 3.7]]}, {"site": "O", "mean": -2.2, "tensor": [[-2.66, 0.18, -0.18], [0.19, -2.1, -0.07], [-0.19, -0.05, -1.84]]}, {"site": "F1", "mean": -1.31, "tensor": [[-1.29, 0, -0.39], [0, -0.99, 0], [-0.34, 0, -1.64]]}, {"site": "F2", "mean": -1.31, "tensor": [[-1.11, 0.05, -0.28], [0.08, -1.7, -0.4], [-0.2, -0.33, -1.11]]}, {"site": "F3", "mean": -1.32, "tensor": [[-1.28, -0.12, 0.44], [-0.09, -1.01, -0.19], [0.45, -0.24, -1.66]]}], "infrared_active_frequencies_cm-1": [68, 83, 109, 124, 131, 150, 158, 166, 170, 180, 188, 210, 211, 214, 223, 223, 244, 247, 255, 265, 275, 284, 285, 293, 316, 317, 325, 328, 336, 350, 351, 365, 387, 393, 409, 434, 447, 463, 475, 526, 528, 589, 593], "permittivity_that_each_adds": [3.0, 0.48, 0.02, 0.02, 0.08, 0.06, 0.09, 0.02, 0.08, 0.27, 0.0, 0.38, 0.07, 0.43, 0.06, 0.15, 0.03, 1.06, 0.05, 0.01, 0.02, 0.01, 0.01, 0.27, 0.05, 0.31, 0.27, 0.07, 0.0, 0.67, 0.41, 0.37, 0.02, 0.27, 0.28, 0.0, 0.22, 0.0, 0.0, 0.01, 0.07, 0.01, 0.02], "other_optical_frequencies_cm-1": [48, 51, 60, 82, 84, 99, 114, 117, 118, 131, 138, 154, 154, 161, 170, 174, 180, 180, 185, 188, 190, 194, 201, 206, 219, 219, 227, 228, 233, 235, 237, 247, 248, 251, 261, 263, 275, 280, 281, 282, 287, 287, 297, 300, 307, 320, 324, 325, 326, 333, 346, 359, 360, 372, 375, 376, 380, 380, 395, 398, 401, 410, 411, 437, 449, 466, 471, 474, 526, 565, 568, 590, 591, 593], "highest_polar_longitudinal_frequency_cm-1": 626}, "ground_state": {"method": "r²SCAN", "program": "dft", "energy_above_hull_meV_per_atom": 0, "magnetic_order": "none"}, "notes_on_the_results": {"notes": ["Of the 9.72 that the ions add to the mean permittivity, 3.00 comes from the vibration at 68 cm⁻¹ (kinetic energy 71% F and 26% Y) and 1.06 from that at 247 cm⁻¹ (73% F and 23% Y). The polar vibrations' mean frequency, weighted by what each adds and taken over inverse squares, is 109 cm⁻¹.", "The lowest optical vibration's kinetic energy is 63% Y and 35% F, and the highest one's 89% O.", "The structure's symmetry forbids piezoelectricity."]}, "run_times": {"this_property": ["r²SCAN DFPT Γ-point phonons, permittivity and Born charges with their ground state (40 atoms, 18 k-points, further k-points of its own for the field's response): 2.5 min on 16 vCPUs (Intel Xeon)."]}}